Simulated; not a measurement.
{"series": "Thermal ALD on Al₃Ti(110) from TiCpCl3", "what_changes": "the co-reactant", "about": "These values are gathered from the members' own records, and the series may have further members that aren't given here. A pair of members is compared in the methods that have both. The methods disagree on it if two put it in opposite orders, each by more than any stated margin, and it's otherwise too close to tell if one is within that margin. Signs are counted likewise. A percentage is null where the mean size is within the margin. Agreement between methods doesn't show that they're right.", "quantities": [{"quantity": "the width of the film's window of self-limited growth up to 400 °C, in K (25 for each temperature in it)", "methods_and_checks": ["Our own mean-field simulations of thermal ALD on one face of the film, every 25 °C from 50 to 650 °C, with rate constants from plane-wave DFT: rev-vdW-DF2's structures and vibrations, and each functional's single points. Doses are 10 Pa of the precursor for 2 s and 100 Pa of each co-reactant for 10 s. optB88-vdW is close kin to rev-vdW-DF2, and RPBE has no dispersion, which can give a molecule a false barrier to landing. The model has only the film's own surface and buries free carbon only where a quantity says so, so it can miss the decomposition that ends a real window. It assumes that by-products never return, so that an uphill cycle can run, that a dose of Si or B limits itself, and that just one layer of a compound film can react in a cycle, and mixes freely. It also assumes that H and a co-reactant's own species don't crowd the precursor's, though in DFT's layers they do. Many windows rest on that, so a note gives rev-vdW-DF2's value with shared crowding where it differs. Each cycle has its own list of steps, whose choice can change a carbon-bearing precursor's growth hundreds of times, and decide whether there is any. A full layer can jam, since a step's products need their whole size in it, which can give a false lack of growth. Growth can be very sensitive to those sizes: making one residue 7% smaller cut one cycle's a hundredfold, and giving fragments that differ only in H their own sizes, in place of one, moved some onsets by over 200 K, in several functionals alike. Growth counts as the film's where it's near its composition, the precursor doesn't go on depositing with its residues, and no one foreign solid stays favoured, with over one atom a nm² of its foreign elements on the face, through all the doses (in unlimited growth, the precursor's) of the last cycle, or of most of the last ones where they swing. One usually is after some dose, so a real film may be impure. Growth doesn't count as self-limited where a longer dose of the precursor, or of a co-reactant with Al or Zn, was found to raise the deposit steeply, to several layers. All four functionals put every checked deposition from a halide, a carbonyl or RuO4 too far uphill, by about half of its enthalpy's mean size, so a lack of growth, or etching, may be false even where they agree. This model missed our pass mark against published processes (70% of each outcome right, and temperatures within 50 K, better than guessing their median and 75% in order). So did an earlier version, whose cases guided its changes. It ran at its own doses, on flat faces, and is fitted to no case, but wasn't built blind to any. Growth counted, self-limited or not, at any temperature that the paper tried, unless one foreign solid stayed favoured. The figures are rev-vdW-DF2's. Its new cases are too few for a pass. Of 6 processes that grew the metal, it grew it in 3, but all of those are just old cases with one more dose. In 6 that grew an oxide or a nitride, it grew no metal, but nothing else either. For 7 precursors, its temperatures of decomposition were a mean 219 K from the published ones (42% of the absolute temperature; +162 K with its sign), or 120 K (23%; +40 K) if their carbon can become graphite, against 85 K for guessing their median. Many of the published ones are only upper bounds, and one is disputed. On the old cases, which are no test of the changes, it grew the metal in 19 of the 24 that did (RPBE in 4, and rev-vdW-DF2 in 2 if every adsorbate crowds every other), and wrongly in 3 of the 11 that didn't. It was off by 78 K (16%; +58 K) in 18 lowest reported temperatures of growth, against 47 K for guessing, and by 267 K (50%; +255 K) in 8 of decomposition, or 126 K (24%; +37 K) with graphite, against 86 K. Temperatures outside 50 to 650 °C count as those ends, and without graphite 9 of the 15 precursors didn't decompose below 650 °C. Most of the processes that grew the metal burn the ligands of Ru, Rh or Ir, and none confirms the model's growth from a chloride, or of a silicide or an aluminide. The model also missed our pass mark on published processes for Co, Cu, Ni, Pt, W and four nitrides, with no silicide or aluminide among them. They were listed beforehand, but the model was then changed after runs on closely related cycles, and a few weren't calculated. In rev-vdW-DF2 it grew the metal in 13 of 15 that did (7 if every adsorbate crowds every other, and 4 in RPBE), though two of those were only a Cu precursor's own decomposition. The count stayed at 13 until more of nitrogen's steps were added, which made it 14, but that came after these results had been seen, so the gain is no test. It grew the metal in just 2 of 12 more that had been set aside as poorer tests. It grew a conducting nitride in 2 of 10 that did, and only from 450 °C. Of 28 that gave an oxide, another nitride or nothing, it wrongly grew the conductor in 11 (4 with that crowding), and nothing in 14. With O₂ or O₃ as the only co-reactant, all 12 processes of Co, Cu, Ni and W really gave oxides, but it gave the metal in 7. It was off by a mean 122 K (23% of the absolute temperature; +89 K with its sign) in 11 lowest reported temperatures of growth, most of all on the nitrides, against 79 K for guessing their median. In 11 temperatures of decomposition, many only bounds and none on Cu or Ni, it was off by 264 K (51%; +264 K), or 135 K (26%; +84 K) with graphite, against 66 K. Those figures count as 650 °C the 2 that didn't grow below that, and the 7 that didn't decompose (1 with graphite)."], "members": [{"member": "Al(C2H5)3", "note": "The precursor's carbon has no sink in the model's main runs, so any that stays shuts the face, and limits the growth by assumption. A lack of deposition by the precursor alone, or a window's upper end, is therefore no sign that it's stable. In the other limit, if its carbon can also become graphite with no barrier, which may be too easy, the precursor alone first goes on depositing at 350 °C in rev-vdW-DF2. Only bare C atoms and chains become graphite, so any other fragments can jam the face, and delay that by over 100 K.", "rev-vdW-DF2": 0.0, "r²SCAN+rVV10": 0.0, "optB88-vdW": 0.0, "RPBE": 0.0}, {"member": "Al(CH3)2Cl and then H2", "note": "The precursor's carbon has no sink in the model's main runs, so any that stays shuts the face, and limits the growth by assumption. A lack of deposition by the precursor alone, or a window's upper end, is therefore no sign that it's stable. In the other limit, if its carbon can also become graphite with no barrier, which may be too easy, the precursor alone first goes on depositing at 350 °C in rev-vdW-DF2. Only bare C atoms and chains become graphite, so any other fragments can jam the face, and delay that by over 100 K. Near or below the simulated amounts of C*, DFT's layers rebuild the face or react, so their saturation is unsure, and a real face may go on reacting.", "rev-vdW-DF2": 0.0, "r²SCAN+rVV10": 0.0, "optB88-vdW": 0.0, "RPBE": 0.0}, {"member": "Al(CH3)3", "note": "The precursor's carbon has no sink in the model's main runs, so any that stays shuts the face, and limits the growth by assumption. A lack of deposition by the precursor alone, or a window's upper end, is therefore no sign that it's stable. In the other limit, if its carbon can also become graphite with no barrier, which may be too easy, the precursor alone first goes on depositing at 350 °C in rev-vdW-DF2. Only bare C atoms and chains become graphite, so any other fragments can jam the face, and delay that by over 100 K. Near or below the simulated amounts of C*, DFT's layers rebuild the face or react, so their saturation is unsure, and a real face may go on reacting.", "rev-vdW-DF2": 0.0, "r²SCAN+rVV10": 0.0, "optB88-vdW": 0.0, "RPBE": 0.0}, {"member": "Al(CH3)3 and then H2", "note": "The precursor's carbon has no sink in the model's main runs, so any that stays shuts the face, and limits the growth by assumption. A lack of deposition by the precursor alone, or a window's upper end, is therefore no sign that it's stable. In the other limit, if its carbon can also become graphite with no barrier, which may be too easy, the precursor alone first goes on depositing at 350 °C in rev-vdW-DF2. Only bare C atoms and chains become graphite, so any other fragments can jam the face, and delay that by over 100 K.", "rev-vdW-DF2": 0.0, "r²SCAN+rVV10": 0.0, "optB88-vdW": 0.0, "RPBE": 0.0}, {"member": "Al(CH3CH(CH2)CH3)3", "note": "The precursor's carbon has no sink in the model's main runs, so any that stays shuts the face, and limits the growth by assumption. A lack of deposition by the precursor alone, or a window's upper end, is therefore no sign that it's stable. In the other limit, if its carbon can also become graphite with no barrier, which may be too easy, the precursor alone first goes on depositing at 350 °C in rev-vdW-DF2. Only bare C atoms and chains become graphite, so any other fragments can jam the face, and delay that by over 100 K.", "rev-vdW-DF2": 0.0, "r²SCAN+rVV10": 0.0, "optB88-vdW": 0.0, "RPBE": 0.0}, {"member": "Al(N(CH3)2)3 and then H2", "note": "The precursor's carbon has no sink in the model's main runs, so any that stays shuts the face, and limits the growth by assumption. A lack of deposition by the precursor alone, or a window's upper end, is therefore no sign that it's stable. In the other limit, if its carbon can also become graphite with no barrier, which may be too easy, the precursor alone first goes on depositing at 350 °C in rev-vdW-DF2. Only bare C atoms and chains become graphite, so any other fragments can jam the face, and delay that by over 100 K.", "rev-vdW-DF2": 0.0, "r²SCAN+rVV10": 0.0, "optB88-vdW": 0.0, "RPBE": 0.0}, {"member": "AlCl3 and then H2", "note": "The precursor's carbon has no sink in the model's main runs, so any that stays shuts the face, and limits the growth by assumption. A lack of deposition by the precursor alone, or a window's upper end, is therefore no sign that it's stable. In the other limit, if its carbon can also become graphite with no barrier, which may be too easy, the precursor alone first goes on depositing at 350 °C in rev-vdW-DF2. Only bare C atoms and chains become graphite, so any other fragments can jam the face, and delay that by over 100 K. In rev-vdW-DF2 at 375 to 400 °C a dose converts or removes nearly all of the main solid in the one layer within reach, so with a deeper reach it might go on.", "rev-vdW-DF2": 0.0, "r²SCAN+rVV10": 0.0, "optB88-vdW": 0.0, "RPBE": 0.0}, {"member": "AlH(CH3)2", "note": "The precursor's carbon has no sink in the model's main runs, so any that stays shuts the face, and limits the growth by assumption. A lack of deposition by the precursor alone, or a window's upper end, is therefore no sign that it's stable. In the other limit, if its carbon can also become graphite with no barrier, which may be too easy, the precursor alone first goes on depositing at 350 °C in rev-vdW-DF2. Only bare C atoms and chains become graphite, so any other fragments can jam the face, and delay that by over 100 K.", "rev-vdW-DF2": 0.0, "r²SCAN+rVV10": 0.0, "optB88-vdW": 0.0, "RPBE": 0.0}, {"member": "AlH3(N(CH3)3)", "note": "The precursor's carbon has no sink in the model's main runs, so any that stays shuts the face, and limits the growth by assumption. A lack of deposition by the precursor alone, or a window's upper end, is therefore no sign that it's stable. In the other limit, if its carbon can also become graphite with no barrier, which may be too easy, the precursor alone first goes on depositing at 350 °C in rev-vdW-DF2. Only bare C atoms and chains become graphite, so any other fragments can jam the face, and delay that by over 100 K.", "rev-vdW-DF2": 0.0, "r²SCAN+rVV10": 0.0, "optB88-vdW": 0.0, "RPBE": 0.0}, {"member": "AlI3 and then H2", "note": "The precursor's carbon has no sink in the model's main runs, so any that stays shuts the face, and limits the growth by assumption. A lack of deposition by the precursor alone, or a window's upper end, is therefore no sign that it's stable. In the other limit, if its carbon can also become graphite with no barrier, which may be too easy, the precursor alone first goes on depositing at 350 °C in rev-vdW-DF2. Only bare C atoms and chains become graphite, so any other fragments can jam the face, and delay that by over 100 K. In rev-vdW-DF2 at 350 to 400 °C a dose converts or removes nearly all of the main solid in the one layer within reach, so with a deeper reach it might go on.", "rev-vdW-DF2": 0.0, "r²SCAN+rVV10": 0.0, "optB88-vdW": 0.0, "RPBE": 0.0}], "agreement": {"margin": 25.0, "all methods but RPBE": {"on_each_member's_sign": {"agree": 0, "disagree": 0, "too_close_to_tell": 10}, "on_each_pair's_order": {"agree": 0, "disagree": 0, "too_close_to_tell": 45}}, "all methods": {"on_each_member's_sign": {"agree": 0, "disagree": 0, "too_close_to_tell": 10}, "on_each_pair's_order": {"agree": 0, "disagree": 0, "too_close_to_tell": 45}}, "r²SCAN+rVV10 against rev-vdW-DF2": {"on_each_member's_sign": {"agree": 0, "disagree": 0, "too_close_to_tell": 10}, "on_each_pair's_order": {"agree": 0, "disagree": 0, "too_close_to_tell": 45}, "mean_difference": 0.0, "mean_absolute_difference_as_percent_of_the_mean_size": null, "mean_absolute_difference_in_changes_between_members_as_percent_of_their_mean_size": null}, "optB88-vdW against rev-vdW-DF2": {"on_each_member's_sign": {"agree": 0, "disagree": 0, "too_close_to_tell": 10}, "on_each_pair's_order": {"agree": 0, "disagree": 0, "too_close_to_tell": 45}, "mean_difference": 0.0, "mean_absolute_difference_as_percent_of_the_mean_size": null, "mean_absolute_difference_in_changes_between_members_as_percent_of_their_mean_size": null}, "RPBE against rev-vdW-DF2": {"on_each_member's_sign": {"agree": 0, "disagree": 0, "too_close_to_tell": 10}, "on_each_pair's_order": {"agree": 0, "disagree": 0, "too_close_to_tell": 45}, "mean_difference": 0.0, "mean_absolute_difference_as_percent_of_the_mean_size": null, "mean_absolute_difference_in_changes_between_members_as_percent_of_their_mean_size": null}}}]}